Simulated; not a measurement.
{"formula": "La2(SeO4)3", "space_group": "R-3c", "property": "phonon spectrum", "method": {"name": "harmonic phonons by finite displacements in r²SCAN", "program": "The DFT code for the forces and phonopy 4.13 for the dynamical matrices, with our own scripts for the force constants, their interpolation and the sums", "known_error": "In our tests of r²SCAN on insulators without moments, the highest optical frequency at Γ, without any longitudinal shift, was typically 1.3% from the measured one (91 crystals) and the entropy at 298 K 1.2% (62), with nine in ten within about 6 and 4%, but one soft polar mode was 30% too low. Those tests had phonopy's usual interpolation, and not this one, which hasn't been tested against measurement. It's least sure for the softest sound waves, which it can make too stiff or too soft, and so for the displacements, above all in layers, chains or molecules."}, "notes": ["The force constants are from frozen waves at 2 distinct wavevectors, on a superlattice that is at least 14 Å across. One further wave was calculated apart, and the interpolation doesn't use it.", "The LO–TO splitting is from Born charges and ε∞ found by perturbation theory with r²SCAN.", "The optical frequencies at Γ are without the shift of the longitudinal modes.", "The sums over the modes are given whether or not the crystal survives to each temperature, and leave out anharmonicity and thermal expansion.", "An instability between the calculated wavevectors could be missed, as could a weak one to a uniform strain.", "The Debye temperature is that of a Debye spectrum with the same mean frequency, and can lie far from the usual one, which rests on the sound waves.", "Wavevectors q are in the reciprocal axes of the conventional cell.", "The remaining notes are on the crystal's structure and ground state.", "The gap in r²SCAN is typically 20 to 30% too narrow, by our tests."], "caution": "Some of these results are doubtful; see the notes after them.", "structure": {"cell": {"a": 10.018, "c": 25.854}, "sites": [["La", "12c", 0, 0, 0.1426], ["Se", "18e", 0.2806, 0, 0.25], ["O", "36f", 0.0338, 0.2161, 0.9065], ["O", "36f", 0.0323, 0.2033, 0.1992]], "relaxed_in": "r²SCAN", "starting_structure": "a guess, made by putting other elements into another crystal's structure, and relaxing or resizing it with learned potentials"}, "values": {"has_imaginary_modes": null, "highest_frequency_cm-1": 976, "optical_frequencies_at_gamma_cm-1": [5, 8, 8, 46, 46, 55, 56, 56, 58, 58, 58, 61, 66, 69, 69, 70, 73, 73, 85, 92, 92, 95, 95, 99, 110, 110, 118, 130, 139, 139, 156, 156, 162, 162, 162, 163, 163, 183, 186, 186, 190, 192, 192, 192, 210, 300, 300, 313, 313, 318, 320, 320, 321, 322, 323, 325, 325, 376, 377, 377, 383, 383, 390, 390, 391, 402, 406, 406, 406, 422, 425, 425, 438, 438, 440, 857, 857, 858, 858, 858, 858, 858, 860, 860, 864, 864, 864, 866, 866, 867, 905, 905, 905, 905, 905, 915, 958, 970, 972], "highest_longitudinal_frequency_at_gamma_cm-1": 976, "frequencies_at_zone_boundary_cm-1": {"q = (0, 1/2, 1)": [14, 26, 28, 28, 34, 35, 39, 41, 43, 45, 47, 47, 50, 51, 54, 61, 66, 66, 71, 72, 83, 89, 89, 91, 95, 100, 104, 107, 113, 116, 131, 142, 144, 156, 158, 158, 163, 168, 179, 182, 188, 188, 188, 191, 192, 194, 195, 199, 302, 305, 305, 309, 316, 318, 321, 322, 323, 324, 325, 327, 377, 383, 386, 387, 389, 389, 391, 393, 399, 401, 406, 406, 425, 429, 432, 434, 437, 439, 858, 858, 858, 858, 859, 860, 860, 860, 861, 862, 863, 864, 864, 866, 905, 905, 906, 907, 907, 909, 951, 967, 967, 971]}, "dispersion_cm-1": {"(ζ, 0, 0)": {"ζ = 0": [0, 0, 0, 5, 8, 8, 46, 46, 55, 56, 56, 58, 58, 58, 61, 66, 69, 69, 70, 73, 74, 85, "…", 915, 958, 959, 970, 972], "ζ = 3/4*": [17, 20, 25, 28, 33, 37, 39, 41, 46, 50, 52, 52, 58, 60, 60, "…", 910, 949, 962, 970, 973], "ζ = 3/2": [14, 27, 28, 28, 34, 35, 39, 41, 43, 45, 47, 47, 50, 51, 54, "…", 909, 951, 967, 967, 971]}, "(ζ, ζ, 0)": {"ζ = 0": [0, 0, 0, 5, 8, 8, 46, 46, 55, 56, 56, 58, 58, 58, 61, 66, 69, 69, 70, 73, 74, 85, "…", 915, 958, 959, 970, 972], "ζ = 1/3*": [12, 20, 25, 26, 26, 27, 38, 41, 47, 47, 49, 53, 56, 58, 63, "…", 909, 956, 964, 965, 971], "ζ = 1/2": [14, 27, 28, 28, 34, 35, 39, 41, 43, 45, 47, 47, 50, 51, 54, "…", 909, 951, 967, 967, 971]}, "(0, 0, ζ)": {"ζ = 0": [0, 0, 0, 5, 8, 8, 46, 46, 55, 56, 56, 58, 58, 58, 61, 67, 69, 69, 70, 73, 73, 86, 92, 92, "…", 915, 932, 970, 972, 976], "ζ = 3/4*": [19, 19, 19, 24, 27, 27, 43, 43, 49, 52, 56, 56, 59, 60, 60, 67, 67, 70, 79, 85, 85, 89, 89, "…", 912, 939, 966, 971, 975], "ζ = 3/2*": [29, 29, 35, 35, 35, 35, 44, 44, 46, 46, 46, 46, 64, 64, 64, 64, 67, 67, 93, 93, 93, 93, 97, 97, 109, 109, 109, 109, 112, 112, 118, 118, 118, 118, 129, 129, 177, 177, 177, 177, 185, 185, 185, 185, 188, 188, "…", 865, 865, 865, 865, 906, 906, 906, 906, 908, 908, 953, 953, 973, 973]}}, "density_of_states": {"bin_width_cm-1": 50, "percent_of_modes": [10, 15, 9, 11, 2, 0, 12, 9, 9, 0, 0, 0, 0, 0, 0, 0, 0, 14, 6, 4]}, "mean_frequency_cm-1": 368, "mean_frequency_by_element_cm-1": {"La": 134, "Se": 344, "O": 412}, "debye_temperature_of_the_mean_frequency_K": 705, "widest_gap_cm-1": 413, "branch_groups": [{"branches": 48, "range_cm-1": [0, 253], "kinetic_energy_percent": {"O": 57, "La": 24, "Se": 19}}, {"branches": 12, "range_cm-1": [300, 327], "kinetic_energy_percent": {"O": 98}}, {"branches": 12, "range_cm-1": [375, 408], "kinetic_energy_percent": {"O": 68, "Se": 31}}, {"branches": 6, "range_cm-1": [422, 442], "kinetic_energy_percent": {"O": 72, "Se": 26}}, {"branches": 14, "range_cm-1": [855, 868], "kinetic_energy_percent": {"O": 80, "Se": 20}}, {"branches": 6, "range_cm-1": [905, 915], "kinetic_energy_percent": {"O": 99}}, {"branches": 4, "range_cm-1": [932, 976], "kinetic_energy_percent": {"O": 82, "Se": 18}}], "zero_point_energy_meV_per_atom": 68.4, "vibrational_free_energy_meV_per_atom": {"50 K": 67, "100 K": 63, "200 K": 47, "298 K": 23, "600 K": -85, "1000 K": -283}, "vibrational_entropy_J_per_K_mol_atoms": {"50 K": 5.0, "100 K": 10.8, "200 K": 19.9, "298 K": 26.7, "600 K": 41.3, "1000 K": 53.2}, "isochoric_heat_capacity_J_per_K_mol_atoms": {"50 K": 6.3, "100 K": 10.6, "200 K": 15.7, "298 K": 18.6, "600 K": 22.6, "1000 K": 24.0}, "isochoric_specific_heat_at_298_K_J_per_g_K": 0.447, "mean_on_site_force_constant_N_per_m": {"La": 197, "Se": 976, "O": 260}, "rms_displacement_along_one_axis_at_298_K_Å": null, "rms_displacement_along_one_axis_at_0_K_Å": null, "rms_displacement_by_axis_at_298_K_Å": null}, "measured": ["Measured on La2(SeO4)3 (phase not stated): standard entropy 81 cal/(mol K) (298 K)."], "ground_state": {"method": "r²SCAN", "program": "dft", "energy_above_hull_meV_per_atom": 31, "magnetic_order": "none"}, "notes_on_the_results": {"notes": ["For the interpolation, each force constant, apart from the dipoles' part, which is summed by Ewald's method, is shared among its pair's periodic images, with weights that fall as the seventh power of their distance, and the shares are then adjusted to meet Born and Huang's conditions of rotational invariance and zero stress. That leaves the modes at the superlattice's own wavevectors as they were calculated.", "Calculated apart, the lowest mode is 7 cm⁻¹ at q = (0, 1/5, 2/5), where the interpolation gives 8.", "No mode is imaginary at the wavevectors that were calculated. Between them the interpolation dips to 3i cm⁻¹ in a few modes, which is probably its own error.", "The mode of 5 cm⁻¹ at Γ is within the calculation's noise of zero, and so might be imaginary.", "The zone's boundary is listed only where a wave doubles the cell. The softest mode there has 91% of its kinetic energy on O. O moves furthest.", "The displacements are unsettled and may be far off, and the sums at 50 to 200 K are less sure than the rest, since they rest on the longest waves, which the interpolation makes too soft.", "The dispersion's lines are in the reciprocal axes of the conventional cell, and run from Γ up to the wave that doubles the primitive cell. A point with * is interpolated, which is least sure for the lowest branches, and can make a real mode imaginary, or an imaginary one real. At ζ = 0 the longitudinal modes have their shift for that direction. Here the interpolation may well make the lowest modes too soft. Only the lowest and the highest modes are listed, and … stands for the rest.", "The remaining notes are on the crystal's structure and ground state.", "The crystal lies 31 meV per atom above another structure of this formula, one built by analogy with a form of Pr₂S₃O₁₂, in space group C2/c."]}, "run_times": {"this_property": ["r²SCAN single point (34 atoms, 16 k-points): 23 s on 4 vCPUs (AMD EPYC).", "r²SCAN single point, 71 runs: from 15 s (34 atoms, 16 k-points) to 4.4 min (170 atoms, 9 k-points) on 16 vCPUs (AMD EPYC), summing to 2.0 h.", "r²SCAN DFPT permittivity and Born charges with their ground state (34 atoms, 16 k-points, further k-points of its own for the field's response): 32 s on 16 vCPUs (AMD EPYC).", "phonopy, phonon spectrum and thermal properties from given force constants (34 atoms): 7 s on 4 vCPUs (AMD EPYC).", "phonopy, phonon spectrum and thermal properties from given force constants (34 atoms): 59 s on 1 vCPU (Intel Xeon).", "phonopy, phonon density of states from given force constants (34 atoms): 14 s on 1 vCPU (Intel Xeon).", "phonopy, phonon dispersion from given force constants (34 atoms): 1 s on 1 vCPU (Intel Xeon).", "Together these used 32 vCPU-hours."]}}